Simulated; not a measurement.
{"formula": "BaNi3Al2", "space_group": "P6/mmm", "property": "plasma frequency and Fermi velocity", "method": {"name": "r²SCAN", "program": "The DFT code and BoltzTraP2 26.3.1", "known_error": "In our tests on 28 metals, its plasma frequencies missed the measured ones by 13% in the median and were mostly too high, most of all in the magnets Fe and FeSn, at 1.7 and 2.6 times the measured."}, "notes": ["BoltzTraP2 interpolated the bands from 429 irreducible k-points. The sums over the Fermi surface are at 300 K, without spin–orbit coupling. The plasma frequency is Drude's, unscreened. All electrons are taken to have one mean free path λ, which isn't calculated. Correlations that make electrons heavier are left out."], "structure": {"cell": {"a": 5.536, "c": 3.753}, "sites": [["Ba", "1a", 0, 0, 0], ["Ni", "3g", 0.5, 0, 0.5], ["Al", "2c", "1/3", "2/3", 0]], "relaxed_in": "r²SCAN", "starting_structure": "a guess, made by putting other elements into a known structure and scaling its cell"}, "values": {"plasma_frequency_eV": 4.4, "rms_fermi_velocity_1e5_m_per_s": 5.8, "resistivity_times_mean_free_path_1e-16_ohm_m2": 16.2, "lowest_plasma_frequency_eV": 2.64, "highest_plasma_frequency_eV": 6.63, "resistivity_times_mean_free_path_along_best_axis_1e-16_ohm_m2": 8.01, "resistivity_times_mean_free_path_along_worst_axis_1e-16_ohm_m2": 33.4}, "ground_state": {"method": "r²SCAN", "program": "dft", "energy_above_hull_meV_per_atom": 217, "magnetic_order": "none"}, "notes_on_the_results": {"notes": ["The plasma frequency is 2.64 eV in the ab plane and 6.63 along c, with a root mean square of 4.40. On their own k-mesh, these sums have 0.36 states per eV and atom at the Fermi level.", "The resistivity times λ is 33.4 × 10⁻¹⁶ Ω m² in the ab plane and 8.01 along c, with a harmonic mean of 16.2."]}, "run_times": {"this_property": ["r²SCAN single point with band energies, 4 runs (6 atoms, 539 k-points): from 12 s (bands at 84 k-points) to 17 s (bands at 320 k-points) on 4 vCPUs (AMD EPYC), summing to 54 s.", "r²SCAN single point with band energies (6 atoms, 539 k-points, bands at 429 k-points): 7 s on 16 vCPUs (AMD EPYC).", "BoltzTraP2, band interpolation and Boltzmann transport, 3 runs (6 atoms, 5 bands): from 8 s (190 irreducible k-points) to 9 s (429 irreducible k-points) on 4 vCPUs (AMD EPYC), summing to 26 s.", "Together these used 7.2 vCPU-minutes."]}}